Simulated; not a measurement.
{"step": "CH2NH2* → CH2NH* + H*", "face": "Mo(321)", "method": "r²SCAN+rVV10 single points in two plane-wave PAW programs, our DFT code and VASP 6.6.1 (at 600 eV, mostly on its GW or hard potentials, with real-space projectors and from a rough start in RPBE), on a saddle and the minima on its two sides, as rev-vdW-DF2 made them from a learned potential's path. They share the slab of 66 atoms, the k-mesh and the smearing. Both values are without spin, so that they can be compared. rev-vdW-DF2 found no moment at the saddle, though r²SCAN may have a lower, magnetic state. The minima needn't be the lowest states of the reactants and products, and a star marks what is adsorbed. This tests the programs, and says nothing of the functional's own error.", "bonded": {"before": "C to 2 Mo; N to 1 Mo", "top": "C to 2 Mo; H to 1 Mo (×2); N to 2 Mo", "after": "C to 2 Mo; H to 1 Mo; N to 2 Mo; H to 3 Mo"}, "top_above_the_minimum_before_it_eV": {"our DFT code": 1.011, "VASP": 1.007, "difference": "0.004 eV, 0.4% of their mean size"}, "top_above_the_minimum_after_it_eV": {"our DFT code": 0.814, "VASP": 0.814, "difference": "0.000 eV, 0.0% of their mean size"}, "run_times": ["r²SCAN+rVV10 single point on a slab in our DFT code, with a search for lower electronic states, 3 runs (72 atoms): 193 to 623 s each on 16 vCPUs (AMD EPYC, Intel Xeon)."]}